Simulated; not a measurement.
{"material": "I4/mmm Sr₄As₂O(110) on F-43m ScPtSb(110)", "family": "junctions of semiconductors and insulators", "design": {"substrate": "ScPtSb", "film": "Sr4As2O", "fit": 1}, "method": "One abrupt interface between two stoichiometric slabs in vacuum, at 0 K, with the film strained to the substrate. Indices are on the axes of each space group's standard setting. Each crystal was relaxed beforehand in r²SCAN+rVV10 in VASP. The learned potential PET-MAD ranked its faces and endings, and with D3 chose the arrangement, and but for magnetic metals and some other magnets set the film's thinning and inner displacements and each slab's far face, which DFT holds as they are. r²SCAN+rVV10 in our DFT code (PAW, 480 eV, dipole correction) relaxed up to 6 Å on each side of the interface, and the same atoms of each slab alone, for up to three pairs of endings. The values are those of the pair with the highest work of separation less the cost of its two cuts, which is the potential's less what the bare slabs gain in DFT. Band edges are those of the unstrained bulk crystals in HSE06, plus any spin–orbit shift from r²SCAN in VASP, lined up by the atoms' potentials in each slab's middle, and followed to the interface along any field there.", "check_against_measurements": {"summary": "The valence offsets were compared with published measurements on 103 pairs, whatever face was measured, and the conduction offsets on 40, many of them derived from measured gaps. They were 0.91 and 0.93 eV off (root mean square). Half of the valence offsets were within 0.38 eV, but 19 missed by over 1 eV, and the worst by 3.9 eV. Sorted afterwards, those with a face that is said to be made neutral by a partly filled plane, or with a warning of a field, did no better than predicting no change, and those with a gap of over 6 eV were about 1.2 eV off. The work and the dipole are unchecked. About a fifth of the library was added after this comparison: most of its magnets, ordered alloys and semimetals, every crystal of over 24 atoms, and those with Pr, Nd or a noble gas.", "properties": {"valence offset": {"bar": "missed, with a mean error in a change of 0.92 eV, against a bar of 0.35 and 1.76 for predicting no change", "least_change_taken_as_resolved": "0.95 eV"}, "conduction offset": {"bar": "missed, with a mean error in a change of 0.70 eV, against a bar of 0.35 and 1.42 for predicting no change", "least_change_taken_as_resolved": "0.95 eV"}}}, "known_limit": "Our DFT code often warns that a k-mesh, which is shifted off Γ, lacks the crystal's symmetry. For 107 bulk crystals with that warning, the HSE06 gaps were within 0.1 eV of VASP's. Its effect on the slabs is untested.", "warnings": ["Nothing tests how far the two crystals would react in time, or whether this interface could be grown. Other faces, endings or oxygen contents can give very different values."], "caution": "Some of these results are doubtful; see the notes after them.", "substrate": {"formula": "ScPtSb", "space_group": "F-43m", "lattice_lengths_A": [6.338, 6.338, 6.338], "face": "(110)", "cells_in_the_ending": 1, "outer_planes_before_relaxing": "ScPtSb, ScPtSb at 2.2 Å", "on_the_relaxed_bare_face": "each element's outermost atom lies at a depth of 0.0 Å for Sb, 0.3 Å for Sc and 0.4 Å for Pt", "hse06_gap_eV": 0.78, "r2scan_rvv10_gap_without_spin_orbit_coupling_eV": 0.75, "spin_orbit_coupling_included": true, "bare_ionisation_energy_eV": 4.01, "bare_electron_affinity_eV": 3.24}, "film": {"formula": "Sr4As2O", "space_group": "I4/mmm", "lattice_lengths_A": [4.839, 4.839, 16.302], "face": "(110)", "cells_in_the_ending": 1, "outer_planes_before_relaxing": "Sr, Sr₂As₂O at 1.7 Å (the cut goes through a plane of Sr₂, and leaves it partly filled, with Sr)", "on_the_relaxed_bare_face": "each element's outermost atom lies at a depth of 0.0 Å for Sr, 1.3 Å for O and 1.6 Å for As", "note": "The lattice lengths are the unstrained crystal's, and the bare levels the strained film's.", "hse06_gap_eV": 1.75, "r2scan_rvv10_gap_without_spin_orbit_coupling_eV": 1.52, "spin_orbit_coupling_included": true, "bare_ionisation_energy_eV": 2.56, "bare_electron_affinity_eV": 0.81}, "fit": "2 cells of Sr₄As₂O(110) on 4 of ScPtSb(110), with [1-11] along [1-10], in 113.6 Å² and 218 atoms; the film is strained by +4.5% and −2.6% in the plane and −0.1% along its normal", "values": {"valence_offset_eV": -1.08, "conduction_offset_eV": -0.1, "work_of_separation_J_per_m2": 1.08, "shortest_distance_across_A": 2.71, "interface_dipole_eV": -2.53, "alignment": "between types I and II, as the two conduction edges are nearly level"}, "standard_errors": {}, "definitions": {"valence_offset_eV": "The film's valence edge less the substrate's.", "conduction_offset_eV": "The film's conduction edge less the substrate's.", "work_of_separation_J_per_m2": "The energy to part the interface into two relaxed slabs, with the film still strained.", "shortest_distance_across_A": "The shortest distance between an atom of the substrate and one of the film.", "interface_dipole_eV": "How far joining raises the film's levels against the substrate's, from where a common vacuum level puts them."}, "search": ["the learned potential PET-MAD, with D3's dispersion, relaxed 32 placings, and has a work of separation of 1.07 J/m² for this one", "ScPtSb ends, before relaxing and in one cell of its face, in ScPtSb, ScPtSb at 2.2 Å", "Sr₄As₂O ends, before relaxing and in one cell of its face, in Sr, Sr₂As₂O at 1.7 Å (the cut goes through a plane of Sr₂, and leaves it partly filled, with Sr)"], "other_endings": [], "bonding": "shortest distance across 2.71 Å (As–Pt, the film's atom first); contacts within 1.17 times their covalent radii and 0.7 Å of both atoms' shortest: As–Pt 0.9 per nm² at 2.71 Å, As–Sc 3.5 per nm² at 2.74–3.06 Å, Sr–Sb 7.9 per nm² at 2.99–3.83 Å, Sr–Sc 3.5 per nm² at 3.10–3.37 Å, Sr–Pt 5.3 per nm² at 3.29–3.72 Å", "structure": {"cell_A": [[-8.964, 0.0, 0.0], [-4.482, -12.677, 0.0], [0.0, 0.0, 60.48]], "symbols": "Sc Pt Sb Sc Pt Sb Sc Pt Sb Sc Pt Sb Sc Pt Sb Sc Pt Sb Sc Pt Sb Sc Pt Sb Sc Pt Sb Sc Pt Sb Sc Pt Sb Sc Pt Sb Sc Pt Sb Sc Pt Sb Sc Pt Sb Sc Pt Sb Sc Pt Sb Sc Pt Sb Sc Pt Sb Sc Pt Sb Sc Pt Sb Sc Pt Sb Sc Pt Sb Sc Pt Sb Sc Pt Sb Sc Pt Sb Sc Pt Sb Sc Pt Sb Sc Pt Sb Sc Pt Sb Sc Pt Sb Sc Pt Sb Sc Pt Sb Sc Pt Sb Sc Pt Sb Sc Pt Sb Sc Pt Sb Sc Pt Sb Sc Pt Sb Sc Pt Sb Sr Sr Sr As As O Sr Sr Sr Sr As As O Sr Sr Sr Sr As As O Sr Sr Sr Sr As As O Sr Sr Sr Sr As As O Sr Sr Sr Sr As As O Sr Sr Sr Sr As As O Sr Sr Sr Sr As As O Sr Sr Sr Sr As As O Sr Sr Sr Sr As As O Sr Sr Sr Sr As As O Sr Sr Sr Sr As As O Sr Sr Sr Sr As As O Sr Sr Sr Sr As As O Sr", "substrate_atoms": 120, "positions_from_the_learned_potential_A": [[-6.72, -3.25, 8.01], [-8.96, -4.84, 8.09], [-6.72, -6.44, 7.73], [-8.96, -6.36, 10.14], [-6.73, -1.6, 10.16], [-8.96, -3.16, 10.16], [-6.72, -3.17, 12.39], [-8.96, -4.75, 12.39], [-6.72, -6.34, 12.39], [-8.96, -6.34, 14.63], [-6.72, -1.58, 14.63], [-8.96, -3.17, 14.63], [-6.72, -3.17, 16.88], [-8.96, -4.75, 16.88], [-6.72, -6.34, 16.88], [-8.96, -6.34, 19.12], [-6.72, -1.58, 19.12], [-8.96, -3.17, 19.12], [-6.72, -3.17, 21.36], [-8.96, -4.75, 21.36], [-6.72, -6.34, 21.36], [-8.96, -6.34, 23.6], [-6.73, -1.58, 23.6], [-8.96, -3.19, 23.6], [-6.72, -3.18, 25.8], [-8.99, -4.81, 25.84], [-6.75, -6.35, 25.93], [-9.35, -6.38, 28.31], [-6.68, -1.62, 27.88], [-9.05, -3.09, 27.95], [-2.24, -3.25, 8.01], [-4.48, -4.84, 8.09], [-11.2, -6.44, 7.73], [-4.48, -6.36, 10.14], [-2.24, -1.6, 10.16], [-4.48, -3.16, 10.16], [-2.24, -3.17, 12.39], [-4.48, -4.75, 12.39], [-2.24, -6.34, 12.39], [-4.48, -6.34, 14.63], [-2.24, -1.58, 14.63], [-4.48, -3.17, 14.63], [-2.24, -3.17, 16.88], [-4.48, -4.75, 16.88], [-2.24, -6.34, 16.88], [-4.48, -6.34, 19.12], [-2.24, -1.58, 19.12], [-4.48, -3.17, 19.12], [-2.24, -3.17, 21.36], [-4.48, -4.75, 21.36], [-2.24, -6.34, 21.36], [-4.49, -6.35, 23.59], [-2.24, -1.6, 23.58], [-4.49, -3.19, 23.6], [-2.26, -3.22, 25.77], [-4.5, -4.82, 25.83], [-2.25, -6.35, 25.81], [-4.37, -6.45, 28.12], [-2.25, -1.62, 27.83], [-4.39, -3.28, 28.09], [-6.72, -9.59, 8.01], [-8.96, -11.18, 8.09], [-2.24, -0.1, 7.73], [-4.48, -0.02, 10.14], [-6.73, -7.94, 10.16], [-8.96, -9.49, 10.16], [-6.72, -9.51, 12.39], [-8.96, -11.09, 12.39], [-2.24, 0.0, 12.39], [-4.48, 0.0, 14.63], [-6.72, -7.92, 14.63], [-8.96, -9.51, 14.63], [-6.72, -9.51, 16.88], [-8.96, -11.09, 16.88], [-2.24, 0.0, 16.88], [-4.48, 0.0, 19.12], [-6.72, -7.92, 19.12], [-8.96, -9.51, 19.12], [-6.72, -9.51, 21.36], [-8.96, -11.09, 21.36], [-2.24, 0.0, 21.36], [-4.48, -0.01, 23.58], [-6.73, -7.91, 23.62], [-8.95, -9.5, 23.58], [-6.7, -9.44, 25.87], [-8.94, -11.09, 25.78], [-6.71, -12.61, 25.77], [-4.36, -0.2, 28.09], [-6.77, -7.73, 28.27], [-8.81, -9.47, 27.97], [-11.2, -9.59, 8.01], [-4.48, -11.18, 8.09], [-6.72, -0.1, 7.73], [-8.96, -0.02, 10.14], [-11.21, -7.94, 10.16], [-4.48, -9.49, 10.16], [-11.2, -9.51, 12.39], [-4.48, -11.09, 12.39], [-6.72, 0.0, 12.39], [0.0, 0.0, 14.63], [-11.2, -7.92, 14.63], [-4.48, -9.51, 14.63], [-11.2, -9.51, 16.88], [-4.48, -11.09, 16.88], [-6.72, 0.0, 16.88], [0.0, 0.0, 19.12], [-11.2, -7.92, 19.12], [-4.48, -9.51, 19.12], [-11.2, -9.51, 21.36], [-4.48, -11.09, 21.36], [-6.72, 0.0, 21.36], [-8.95, -0.01, 23.58], [-11.21, -7.92, 23.57], [-4.49, -9.5, 23.58], [-11.2, -9.53, 25.77], [-4.47, -11.11, 25.8], [-11.18, -12.63, 25.83], [-0.02, -0.06, 28.12], [-11.25, -8.11, 27.91], [-4.58, -9.55, 28.04], [-10.13, -11.65, 52.75], [-1.12, -2.1, 51.03], [-6.84, -10.69, 51.09], [-3.89, -0.95, 51.16], [-12.77, -11.86, 51.14], [-6.98, -3.68, 51.4], [-6.66, -1.68, 49.95], [-10.05, -11.17, 49.47], [-4.46, -11.78, 47.89], [-3.54, -1.27, 47.87], [-7.35, -10.52, 47.85], [-9.43, -2.5, 47.92], [-6.02, -0.3, 47.97], [-10.1, -11.31, 46.25], [-6.74, -1.8, 46.25], [-1.07, -2.29, 44.54], [-6.81, -10.83, 44.54], [-4.03, -1.06, 44.54], [-12.82, -12.05, 44.54], [-7.3, -3.39, 44.54], [-6.74, -1.8, 42.84], [-10.1, -11.31, 42.84], [-4.43, -11.79, 41.13], [-3.45, -1.32, 41.13], [-7.39, -10.57, 41.13], [-9.45, -2.54, 41.13], [-6.18, -0.22, 41.13], [-10.1, -11.31, 39.42], [-6.74, -1.8, 39.42], [-1.07, -2.29, 37.71], [-6.81, -10.83, 37.71], [-4.03, -1.06, 37.71], [-12.82, -12.05, 37.71], [-7.3, -3.39, 37.71], [-6.74, -1.8, 36.0], [-10.1, -11.31, 36.0], [-4.54, -11.76, 34.22], [-3.52, -1.27, 34.47], [-7.31, -10.44, 34.43], [-9.49, -2.55, 34.34], [-5.91, -0.32, 34.27], [-9.82, -11.1, 32.85], [-6.67, -1.46, 32.2], [-1.4, -2.18, 30.92], [-6.7, -10.5, 30.49], [-4.05, -0.43, 30.81], [-13.23, -12.26, 31.01], [-6.53, -3.55, 31.32], [-10.93, -10.97, 29.6], [-7.89, -5.32, 52.75], [-3.36, -8.44, 51.03], [-4.6, -4.35, 51.09], [-6.13, -7.29, 51.16], [-10.53, -5.52, 51.14], [-9.22, -10.02, 51.4], [-8.91, -8.02, 49.95], [-7.81, -4.83, 49.47], [-2.22, -5.45, 47.89], [-5.78, -7.61, 47.87], [-5.11, -4.18, 47.85], [-11.67, -8.84, 47.92], [-8.26, -6.64, 47.97], [-7.86, -4.97, 46.25], [-8.98, -8.14, 46.25], [-3.31, -8.62, 44.54], [-4.57, -4.49, 44.54], [-6.27, -7.4, 44.54], [-10.57, -5.71, 44.54], [-9.54, -9.72, 44.54], [-8.98, -8.14, 42.84], [-7.86, -4.97, 42.84], [-2.19, -5.45, 41.13], [-5.69, -7.66, 41.13], [-5.15, -4.23, 41.13], [-11.69, -8.88, 41.13], [-8.42, -6.56, 41.13], [-7.86, -4.97, 39.42], [-8.98, -8.14, 39.42], [-3.31, -8.62, 37.71], [-4.57, -4.49, 37.71], [-6.27, -7.4, 37.71], [-10.57, -5.71, 37.71], [-9.54, -9.72, 37.71], [-8.98, -8.14, 36.0], [-7.86, -4.97, 36.0], [-2.16, -5.52, 34.48], [-5.74, -7.6, 34.49], [-5.02, -4.27, 34.55], [-11.74, -8.85, 34.48], [-8.21, -6.62, 34.25], [-7.85, -4.75, 32.75], [-8.69, -7.9, 32.16], [-3.09, -8.27, 31.28], [-4.35, -4.3, 31.48], [-5.96, -7.17, 30.71], [-10.37, -5.57, 30.89], [-10.07, -9.52, 31.22], [-6.95, -4.62, 29.38]], "relaxed_positions_A": [[-6.72, -3.25, 8.01], [-8.96, -4.84, 8.09], [-6.72, -6.44, 7.73], [-8.96, -6.36, 10.14], [-6.73, -1.6, 10.16], [-8.96, -3.16, 10.16], [-6.72, -3.17, 12.39], [-8.96, -4.75, 12.39], [-6.72, -6.34, 12.39], [-8.96, -6.34, 14.63], [-6.72, -1.58, 14.63], [-8.96, -3.17, 14.63], [-6.72, -3.17, 16.88], [-8.96, -4.75, 16.88], [-6.72, -6.34, 16.88], [-8.96, -6.34, 19.12], [-6.72, -1.58, 19.12], [-8.96, -3.17, 19.12], [-6.72, -3.17, 21.36], [-8.96, -4.75, 21.36], [-6.72, -6.34, 21.36], [-8.96, -6.34, 23.61], [-6.72, -1.59, 23.6], [-8.97, -3.18, 23.6], [-6.72, -3.17, 25.82], [-8.99, -4.8, 25.84], [-6.76, -6.33, 25.91], [-9.26, -6.38, 28.23], [-6.69, -1.59, 27.88], [-9.06, -3.05, 27.98], [-2.24, -3.25, 8.01], [-4.48, -4.84, 8.09], [-11.2, -6.44, 7.73], [-4.48, -6.36, 10.14], [-2.24, -1.6, 10.16], [-4.48, -3.16, 10.16], [-2.24, -3.17, 12.39], [-4.48, -4.75, 12.39], [-2.24, -6.34, 12.39], [-4.48, -6.34, 14.63], [-2.24, -1.58, 14.63], [-4.48, -3.17, 14.63], [-2.24, -3.17, 16.88], [-4.48, -4.75, 16.88], [-2.24, -6.34, 16.88], [-4.48, -6.34, 19.12], [-2.24, -1.58, 19.12], [-4.48, -3.17, 19.12], [-2.24, -3.17, 21.36], [-4.48, -4.75, 21.36], [-2.24, -6.34, 21.36], [-4.5, -6.35, 23.61], [-2.24, -1.59, 23.59], [-4.49, -3.19, 23.61], [-2.28, -3.17, 25.82], [-4.5, -4.81, 25.85], [-2.26, -6.33, 25.82], [-4.38, -6.44, 28.17], [-2.29, -1.55, 27.89], [-4.41, -3.23, 28.12], [-6.72, -9.59, 8.01], [-8.96, -11.18, 8.09], [-2.24, -0.1, 7.73], [-4.48, -0.02, 10.14], [-6.73, -7.94, 10.16], [-8.96, -9.49, 10.16], [-6.72, -9.51, 12.39], [-8.96, -11.09, 12.39], [-2.24, 0.0, 12.39], [-4.48, 0.0, 14.63], [-6.72, -7.92, 14.63], [-8.96, -9.51, 14.63], [-6.72, -9.51, 16.88], [-8.96, -11.09, 16.88], [-2.24, 0.0, 16.88], [-4.48, 0.0, 19.12], [-6.72, -7.92, 19.12], [-8.96, -9.51, 19.12], [-6.72, -9.51, 21.36], [-8.96, -11.09, 21.36], [-2.24, 0.0, 21.36], [-4.48, -0.02, 23.58], [-6.72, -7.91, 23.61], [-8.95, -9.5, 23.57], [-6.71, -9.43, 25.86], [-8.94, -11.11, 25.75], [-6.7, -12.6, 25.79], [-4.4, -0.1, 28.05], [-6.76, -7.72, 28.17], [-8.8, -9.51, 28.0], [-11.2, -9.59, 8.01], [-4.48, -11.18, 8.09], [-6.72, -0.1, 7.73], [-8.96, -0.02, 10.14], [-11.21, -7.94, 10.16], [-4.48, -9.49, 10.16], [-11.2, -9.51, 12.39], [-4.48, -11.09, 12.39], [-6.72, 0.0, 12.39], [0.0, 0.0, 14.63], [-11.2, -7.92, 14.63], [-4.48, -9.51, 14.63], [-11.2, -9.51, 16.88], [-4.48, -11.09, 16.88], [-6.72, 0.0, 16.88], [0.0, 0.0, 19.12], [-11.2, -7.92, 19.12], [-4.48, -9.51, 19.12], [-11.2, -9.51, 21.36], [-4.48, -11.09, 21.36], [-6.72, 0.0, 21.36], [-8.96, -0.02, 23.59], [-11.21, -7.91, 23.58], [-4.49, -9.5, 23.59], [-11.19, -9.53, 25.78], [-4.46, -11.12, 25.78], [-11.19, -12.63, 25.83], [-0.04, -0.01, 28.17], [-11.22, -8.07, 27.88], [-4.58, -9.54, 28.06], [-10.12, -11.69, 52.75], [-1.12, -2.13, 51.03], [-6.83, -10.72, 51.09], [-3.89, -0.99, 51.16], [-12.77, -11.9, 51.14], [-6.98, -3.72, 51.39], [-6.66, -1.72, 49.95], [-10.04, -11.2, 49.47], [-4.45, -11.82, 47.89], [-3.54, -1.3, 47.87], [-7.35, -10.55, 47.84], [-9.42, -2.54, 47.92], [-6.01, -0.33, 47.97], [-10.09, -11.34, 46.25], [-6.73, -1.84, 46.25], [-1.06, -2.32, 44.54], [-6.8, -10.86, 44.54], [-4.02, -1.1, 44.54], [-12.81, -12.08, 44.54], [-7.3, -3.42, 44.54], [-6.73, -1.84, 42.83], [-10.09, -11.34, 42.83], [-4.42, -11.83, 41.13], [-3.44, -1.35, 41.13], [-7.38, -10.6, 41.13], [-9.45, -2.57, 41.12], [-6.18, -0.25, 41.13], [-10.09, -11.34, 39.42], [-6.73, -1.84, 39.42], [-1.06, -2.32, 37.71], [-6.8, -10.86, 37.71], [-4.02, -1.1, 37.71], [-12.81, -12.08, 37.71], [-7.3, -3.42, 37.71], [-6.73, -1.84, 36.0], [-10.09, -11.34, 36.0], [-4.52, -11.79, 34.25], [-3.51, -1.3, 34.49], [-7.31, -10.48, 34.4], [-9.48, -2.6, 34.31], [-5.88, -0.36, 34.26], [-9.82, -11.15, 32.82], [-6.6, -1.53, 32.2], [-1.32, -2.24, 31.03], [-6.67, -10.54, 30.55], [-3.97, -0.5, 30.73], [-13.19, -12.33, 31.02], [-6.54, -3.6, 31.29], [-10.96, -10.97, 29.6], [-7.88, -5.35, 52.75], [-3.36, -8.47, 51.03], [-4.59, -4.38, 51.09], [-6.13, -7.32, 51.16], [-10.53, -5.56, 51.14], [-9.22, -10.05, 51.39], [-8.9, -8.05, 49.95], [-7.8, -4.86, 49.47], [-2.21, -5.48, 47.89], [-5.78, -7.64, 47.87], [-5.11, -4.21, 47.84], [-11.66, -8.88, 47.92], [-8.25, -6.67, 47.97], [-7.85, -5.01, 46.25], [-8.97, -8.17, 46.25], [-3.3, -8.66, 44.54], [-4.56, -4.52, 44.54], [-6.26, -7.43, 44.54], [-10.57, -5.74, 44.54], [-9.54, -9.76, 44.54], [-8.97, -8.18, 42.83], [-7.85, -5.01, 42.83], [-2.18, -5.49, 41.13], [-5.68, -7.69, 41.13], [-5.14, -4.26, 41.13], [-11.69, -8.91, 41.12], [-8.42, -6.59, 41.13], [-7.85, -5.01, 39.42], [-8.97, -8.17, 39.42], [-3.3, -8.66, 37.71], [-4.56, -4.52, 37.71], [-6.26, -7.43, 37.71], [-10.57, -5.74, 37.71], [-9.54, -9.76, 37.71], [-8.97, -8.18, 36.0], [-7.85, -5.01, 36.0], [-2.16, -5.55, 34.53], [-5.76, -7.64, 34.5], [-5.04, -4.29, 34.53], [-11.73, -8.89, 34.48], [-8.23, -6.66, 34.23], [-7.84, -4.8, 32.72], [-8.71, -7.93, 32.12], [-3.15, -8.32, 31.4], [-4.34, -4.36, 31.47], [-5.94, -7.19, 30.7], [-10.41, -5.65, 30.76], [-10.13, -9.56, 31.22], [-6.94, -4.65, 29.35]], "largest_force_eV_per_A": 0.057}, "notes_on_the_results": {"warnings": ["Sr₄As₂O's bare levels, and so the dipole, are those of its partly filled plane, and may be far from a real surface's. So may the line-up, where the crystals hardly bond."]}, "run_times": ["structure search with the learned potential PET-MAD and D3 (218 atoms): 313 s on 16 vCPUs (AMD EPYC).", "r²SCAN+rVV10 potentials and edges of a bulk crystal in our DFT code, 2 runs (3 to 7 atoms): 5 to 9 s each on 16 vCPUs (AMD EPYC, Intel Xeon).", "HSE06 band edges of a bulk crystal in our DFT code, 2 runs (3 to 7 atoms): 8 to 10 s each on 16 vCPUs (AMD EPYC).", "r²SCAN+rVV10 relaxation of a slab in our DFT code, 3 runs (98 to 218 atoms): 147 to 2,703 s each on 16 vCPUs (Intel Xeon).", "r²SCAN+rVV10 single point of a slab in our DFT code (218 atoms): 480 s on 60 vCPUs (Intel Xeon).", "r²SCAN+rVV10 single point of a slab in our DFT code, 2 runs (98 to 120 atoms): 140 to 168 s each on 16 vCPUs (Intel Xeon)."]}